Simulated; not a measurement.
{"reaction": "ScCp3 + CH3OH → Sc(CH3O)Cp2 + CpH", "what": "Protolysis in the gas: the CH3O of CH3OH takes the place of Cp on Sc, and that leaves with its H.", "abbreviations": {"CpH": "cyclopentadiene, C5H6", "Cp": "cyclopentadienyl, C5H5"}, "about": "One reaction of two uncharged molecules in the gas. The first is a precursor for atomic layer or chemical vapour deposition, a fragment of one or the product of its earlier exchanges, and the other a co-reactant, etchant, by-product or radical that it may meet. Such reactions run where doses overlap, and are only analogues of those on a surface. The reaction was listed by rule, so the same pair may react faster in another way, and its molecules may never have been made. Each is taken as a monomer, though some, such as BH3 and many of Al's, dimerise. Formulas show which atoms are joined, and no multiple bonds.", "method": {"program": "PySCF 2.15.1, in Gaussian basis sets with density fitting. Elements beyond Kr have scalar-relativistic core potentials, and lighter ones no relativity.", "search": "The learned potential OrbMol-v2 searched each molecule's shapes, conformers and spins. It sought the path from random guesses with the bonds half made, and by drawing the free molecules together, and followed each saddle down on both sides. Isomers of one complex are taken to interconvert freely.", "structures": "The lowest few forms of each molecule and the lowest path's saddles were relaxed in ωB97X-D3(BJ), in def2-TZVP with def2-SVP on C and H. So were that path's intermediates, and the reactants' complex and the deepest one where the potential binds them by over 34 kJ/mol, in one whole spin. That functional also gave the harmonic vibrations (by finite differences), the dipoles, the Mayer bond orders and the Hirshfeld charges, whose free atoms are spherical, spin-restricted Hartree–Fock ones.", "energies": "Single points on those structures in def2-TZVPD, with no counterpoise correction. ωB97M-V is the main method, and each molecule has the spin that is lowest in it. Open shells are unrestricted, and so is a singlet saddle, pair's complex or molecule with a partly filled d shell, where ωB97X-D3(BJ) finds that lower. Those states were tested for stability only in that functional, from which the others start. The d⁰ molecules of Cr, Ru and Os were tested too, unless a doubt says otherwise, but are taken as open shells only where all four functionals prefer that by 8 kJ/mol or more, since exact exchange favours it. Other singlet molecules are restricted and untested. r²SCAN has no exact exchange, and usually puts barriers too low. Spin–orbit coupling is left out, but for the levels of free O, OH and halogen atoms, which are from separate first-order PBE0 runs in our DFT code.", "thermal_terms": "Ideal gases at 1 bar, of rigid rotors with unscaled harmonic vibrations, each in one conformer. The entropy of modes under about 100 cm⁻¹ is damped by Grimme's formula. All the methods share these terms.", "rates": "Transition-state theory from the free reactants over each saddle, with Eckart's tunnelling. That is in series with their meeting, as hard spheres 5 Å across, and with the products' parting, by detailed balance with such a meeting (or for a single product, with its falling apart at kT/h). They're forward rates, in the limit of high pressure, with any complex in a steady state. An error of 10 kJ/mol changes one eightfold at 300 °C. The shared entropies' error can be tenfold too, and isn't in the spread."}, "known_errors": ["Against measurements on small molecules, ωB97M-V missed three of our five marks. Its reaction enthalpies are off by 7 kJ/mol on average (8%) in 27 cases with no transition metal, which passed, and by 20 (24%) in 14 with one, which missed. Its 16 rates of abstraction are off threefold on average, which passed. Its 12 other rates are off twentyfold, and their changes between like cases by 106%, which missed. The worst are its only two of transition metals: Ti(NMe2)4 with NH3 is ten million times too slow, for no known reason, and Fe(CO)4 with H2, which changes spin, 20,000 times too fast. Its 20 activation energies are off by 7 kJ/mol (42%), which missed. In that order CCSD(T), which lacks that Ti case, is off by 6%, 16%, elevenfold, eightfold and 21%. Four more cases have no calculated rate. Nearly all the rates are of silanes and germanes, and none is of Mo, W, Ru, Rh or Ir, nor of an exchange between centres, a silylation, an addition to an oxo or a transfer of O.", "In 47 random cases with a rate, most of them small, a separate search from other random starts gave one over ten times higher in 1 (2%), by 300,000 times, and over ten times lower in 2.", "DFT refines only the potential's lowest saddle for a stage, unless that fails. "], "molecules": {"ScCp3": {"spin": "singlet", "reacting_bonds": ["Sc–C 2.51 Å, order 0.34; summed over that group's 5 donor atoms, 1.66"], "charges_e": ["Sc +0.43"], "dipole_D": 0.01, "symmetry_number": 3}, "CH3OH": {"spin": "singlet", "reacting_bonds": ["H–O 0.96 Å, order 0.98"], "dipole_D": 1.78, "symmetry_number": 1}, "Sc(CH3O)Cp2": {"spin": "singlet", "reacting_bonds": ["Sc–O 1.90 Å, order 0.91"], "charges_e": ["Sc +0.49"], "dipole_D": 0.74, "symmetry_number": 1}, "CpH": {"spin": "singlet", "reacting_bonds": ["H–C 1.11 Å, order 0.92"], "dipole_D": 0.49, "symmetry_number": 2}}, "reaction_enthalpy_at_298_K_kJ_mol": {"ωB97M-V": -43.9, "PW6B95-D3(BJ)": -30.5, "PBE0-D3(BJ)": -42.2, "r²SCAN-D4": -48.8, "range": "18.3 kJ/mol, 44% of their mean size", "signs": "agree"}, "of_which_zero_point_kJ_mol": -5.6, "reaction_entropy_at_298_K_J_mol_K": 39.7, "ωB97M-V_reaction_free_energy_at_1_bar_kJ_mol": {"100 °C": -58.2, "200 °C": -61.3, "300 °C": -64.2, "400 °C": -67.0}, "paths": [{"whole_spin": "singlet", "tries": 208, "path": "The lowest found. A lower one may exist.", "stages": [{"saddle_between": "the reactants' complex and the products' complex, by descents on the potential, whose saddle is like this one", "imaginary_mode_cm-1": "1187i", "enthalpy_over_the_free_reactants_at_298_K_kJ_mol": {"ωB97M-V": -27.2, "PW6B95-D3(BJ)": -17.1, "PBE0-D3(BJ)": -33.2, "r²SCAN-D4": -44.1, "range": "27.0 kJ/mol, 89% of their mean size", "signs": "agree"}, "of_which_zero_point_kJ_mol": -9.3, "entropy_at_298_K_J_mol_K": -161.8, "parting": ["Sc–C 2.71 Å, order 0.30; summed over that group's 5 donor atoms, 0.51", "H–O 1.32 Å, order 0.32"], "forming": ["Sc–O 2.05 Å, order 0.57", "H–C 1.34 Å, order 0.55"], "charge_on_the_first_reactants_atoms_e": 0.06, "structure_Å": "Sc 0.00 0.00 0.00; C 0.51 -2.27 0.90; H 0.14 -2.55 1.88; C 1.75 -1.65 0.61; H 2.50 -1.32 1.34; C 1.83 -1.46 -0.79; H 2.66 -0.98 -1.32; C 0.65 -1.98 -1.37; H 0.42 -2.00 -2.43; C -0.17 -2.47 -0.33; H -1.15 -2.94 -0.45; C -0.04 2.37 3.04; H 0.05 3.45 3.14; C -1.15 1.68 2.62; H -2.12 2.12 2.35; C -0.83 0.27 2.57; H -1.54 -0.54 2.36; C 0.47 0.11 3.03; H 1.00 -0.83 3.17; C 1.05 1.42 3.20; H 1.96 1.61 3.78; C -1.41 1.96 -0.54; H -1.32 2.83 0.10; C -0.64 1.69 -1.70; H 0.13 2.33 -2.12; C -1.04 0.43 -2.21; H -0.64 -0.04 -3.11; C -2.06 -0.08 -1.38; H -2.58 -1.03 -1.51; C -2.29 0.86 -0.34; H -3.01 0.76 0.47; C 1.86 2.61 0.14; H 2.36 2.52 -0.84; H 1.03 3.33 0.05; H 2.60 3.03 0.85; O 1.42 1.35 0.59; H 1.38 1.39 1.90"}], "lowest_complexes_found": [{"what": "the products' complex", "enthalpy_over_the_free_reactants_at_298_K_kJ_mol": {"ωB97M-V": -82.9, "PW6B95-D3(BJ)": -72.0, "PBE0-D3(BJ)": -77.0, "r²SCAN-D4": -85.8, "range": "13.8 kJ/mol, 17% of their mean size", "signs": "agree"}, "entropy_at_298_K_J_mol_K": -136.6, "parting": ["Sc–C 2.94 Å, order 0.14; summed over that group's 5 donor atoms, 0.25", "H–O 2.64 Å, order 0.00"], "forming": ["Sc–O 1.91 Å, order 0.89", "H–C 1.11 Å, order 0.90"], "charge_on_the_first_reactants_atoms_e": 0.23}, {"what": "the reactants' complex", "enthalpy_over_the_free_reactants_at_298_K_kJ_mol": {"ωB97M-V": -58.8, "PW6B95-D3(BJ)": -49.8, "PBE0-D3(BJ)": -60.0, "r²SCAN-D4": -63.2, "range": "13.4 kJ/mol, 23% of their mean size", "signs": "agree"}, "entropy_at_298_K_J_mol_K": -156.3, "parting": ["Sc–C 2.45 Å, order 0.52; summed over that group's 5 donor atoms, 0.77", "H–O 1.00 Å, order 0.80"], "forming": ["Sc–O 2.20 Å, order 0.39", "H–C 1.96 Å, order 0.15"], "charge_on_the_first_reactants_atoms_e": -0.13}]}], "rates": {"°C": [100, 200, 300, 400], "log10_rate_constant_cm3_per_molecule_and_s": {"ωB97M-V": [-11.1, -11.8, -12.2, -12.4], "PW6B95-D3(BJ)": [-12.5, -12.9, -13.1, -13.2], "PBE0-D3(BJ)": [-10.3, -11.1, -11.6, -11.9], "r²SCAN-D4": [-9.5, -10.0, -10.6, -11.1], "range": [3.0, 2.9, 2.5, 2.1]}, "ωB97M-V_log10_chance_per_collision": [-1.7, -2.4, -2.9, -3.1], "ωB97M-V_limited_at_300_°C_by": "a saddle", "ωB97M-V_tunnelling_factor_at_the_highest_saddle": [1.0, 1.0, 1.0, 1.0]}, "doubts": ["Some of these results are doubtful; see the notes after them."], "notes_on_the_results": {"doubts": ["Its highest saddle lies below the free reactants in electronic energy, where transition-state theory overstates the rate. No barrier was sought on the way into the complex before it."]}, "run_times": ["search over shapes, conformers and spins, with the learned potential OrbMol-v2, 2 runs (26 to 31 atoms): 232 to 305 s each on 16 vCPUs (AMD EPYC).", "ωB97X-D3(BJ) relaxations and vibrations, and single points in four functionals, in PySCF (31 atoms): 3,483 s on 16 vCPUs (AMD EPYC).", "search over shapes, conformers and spins, with the learned potential OrbMol-v2, 2 runs (6 to 11 atoms): 12 to 20 s each on 4 vCPUs (AMD EPYC).", "ωB97X-D3(BJ) relaxations and vibrations, and single points in four functionals, in PySCF, 2 runs (6 to 11 atoms): 31 to 154 s each on 4 vCPUs (AMD EPYC).", "ωB97X-D3(BJ) relaxations and vibrations, and single points in four functionals, in PySCF (26 atoms): 4,480 s on 8 vCPUs (AMD EPYC).", "search for a reaction's path, with the learned potential OrbMol-v2, 2 runs (37 atoms): 2,632 to 3,290 s each on 16 vCPUs (AMD EPYC).", "ωB97X-D3(BJ) saddle search and vibrations, and single points in four functionals, in PySCF (37 atoms): 12,805 s on 16 vCPUs (AMD EPYC).", "ωB97X-D3(BJ) relaxation of a complex, its vibrations, and single points in four functionals, in PySCF, 2 runs (37 atoms): 7,947 to 9,324 s each on 16 vCPUs (AMD EPYC)."]}